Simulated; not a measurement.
{"material": "P4/mmm Sr₂Nb₅O₉(001) on Pn-3m Cu₂O(110)", "family": "metals on semiconductors and insulators", "design": {"substrate": "Cu2O", "film": "Sr2Nb5O9", "fit": 1}, "method": "One abrupt interface between two stoichiometric slabs in vacuum, at 0 K, with the film strained to the substrate. Indices are on the axes of each space group's standard setting. Each crystal was relaxed beforehand in r²SCAN+rVV10 in VASP. The learned potential PET-MAD ranked its faces and endings, and with D3 chose the arrangement, and but for magnetic metals and some other magnets set the film's thinning and inner displacements and each slab's far face, which DFT holds as they are. r²SCAN+rVV10 in our DFT code (PAW, 480 eV, dipole correction) relaxed up to 6 Å on each side of the interface, and the same atoms of each slab alone, for up to three pairs of endings. The values are those of the pair with the highest work of separation less the cost of its two cuts, which is the potential's less what the bare slabs gain in DFT. That pair's bare substrate is then looked up in a table, made once beforehand, of the slabs that this library's calculations relaxed for the same cut of that face. The lowest in the same cell and on the same k-mesh is taken, unless one on another mesh, or in a smaller cell that tiles this one, is clearly lower. Any with more paired anions is passed over. The table's slab is run as it stands, in this cell and on this k-mesh, and here it's 0.12 J/m² lower than the search's own. So the work of separation, the substrate's bare levels and the dipole are that slab's. The bare film is the search's own, and may not be its lowest. The field that carries the joined cell's band edges to the interface is still fitted with the search's own slab. Band edges are those of the unstrained bulk crystals in HSE06, plus any spin–orbit shift, lined up by the atoms' potentials in each slab's middle, and followed to the interface along any field there. The spin–orbit shifts of Cu₂O are from r²SCAN in VASP.", "check_against_measurements": {"summary": "The barriers were compared with published measurements on 249 pairs, whatever face was measured and with a pair's two barriers related by its measured gap, and were 0.45 eV off for electrons and 0.53 for holes (root mean square), with the largest misses on wide gaps. Their differences between two substrates under one metal beat predicting none, though for electrons only narrowly without the gaps of over 5 eV, but those between two metals on one substrate didn't: they were 0.44 eV off against 0.38, though 70% of those measured at 0.2 eV or more had the right sign. The works were compared with those of 62 pairs, mostly from liquid drops on ceramics or glass and then raised by 28% (the median by which the solid metals' calculated surface energies exceed their liquids' measured surface tensions), and were 0.76 J/m² too high on average, most of all on nitrides, SiC and diamond, and their differences were worse than predicting none (1.04 against 0.54 J/m²). The dipole is unchecked. Where two metals' barriers were calculated to differ by 0.65 eV or more, the measured difference was typically a third of that, so a ranking of metals is the calculation's, and may not hold in real contacts. The 25 electron barriers that were calculated at 0.6 eV or less, with 1.5 eV or more for holes, were 0.5 eV too low on average. About a fifth of the library was added after this comparison: most of its magnets, ordered alloys and semimetals, every crystal of over 24 atoms, and those with Pr, Nd or a noble gas. Eleven electron barriers with those metals, seven of them Cr's, were then 0.77 eV off, or 0.43 without Cr on BN, which was 2.2 eV too low. Three more were stopped unfinished.", "properties": {"electron barrier": {"bar": "missed, with an error in a change of substrate of 0.63 eV, against a bar of 0.40 and 1.31 for predicting no change", "least_change_taken_as_resolved": "0.65 eV"}, "hole barrier": {"bar": "missed, with an error in a change of substrate of 0.80 eV, against a bar of 0.40 and 1.71 for predicting no change", "least_change_taken_as_resolved": "0.8 eV"}}, "failed": {"a barrier's change between two metals on one substrate": "an error of 0.44 eV, against a bar of 0.40 and 0.38 for predicting no change", "work of separation": "an error in a change of 1.04 J/m², against a bar of 0.45 and 0.54 for predicting no change"}}, "known_limit": "Against measurements of liquid metals on crystals with a gap, this method's works of separation did worse than predicting no change. They are those of ideal, clean faces, and can be many times the measured ones, above all on diamond, SiC and nitrides.", "warnings": ["Nothing tests how far the two crystals would react in time, or whether this interface could be grown. Other faces, endings or oxygen contents can give very different values."], "caution": "Some of these results are doubtful; see the notes after them.", "substrate": {"formula": "Cu2O", "space_group": "Pn-3m", "lattice_lengths_A": [4.24, 4.24, 4.24], "face": "(110)", "cells_in_the_ending": 1, "outer_planes_before_relaxing": "Cu, Cu₂O₂ at 1.5 Å, Cu₂ at 3.0 Å (the cut goes through a plane of Cu₂, and leaves it partly filled, with Cu)", "on_the_relaxed_bare_face": "each element's outermost atom lies at a depth of 0.0 Å for O and 0.6 Å for Cu", "hse06_gap_eV": 1.95, "r2scan_rvv10_gap_without_spin_orbit_coupling_eV": 0.79, "spin_orbit_coupling_included": true, "bare_ionisation_energy_eV": null, "bare_electron_affinity_eV": null}, "film": {"formula": "Sr2Nb5O9", "space_group": "P4/mmm", "lattice_lengths_A": [4.14, 4.14, 12.001], "face": "(001)", "cells_in_the_ending": 1, "outer_planes_before_relaxing": "SrO, NbO₂ at 2.0 Å", "on_the_relaxed_bare_face": "each element's outermost atom lies at a depth of 0.0 Å for O, 0.3 Å for Sr and 1.9 Å for Nb", "note": "The lattice lengths are the unstrained crystal's, and the bare levels the strained film's.", "bare_work_function_eV": 1.75}, "fit": "3 cells of Sr₂Nb₅O₉(001) on 2 of Cu₂O(110), with [100] along [001], in 50.8 Å² and 144 atoms; the film is strained by +2.4% and −3.5% in the plane and +0.5% along its normal", "values": {"electron_barrier_eV": 0.31, "hole_barrier_eV": 1.64, "work_of_separation_J_per_m2": 1.51, "shortest_distance_across_A": 1.78, "interface_dipole_eV": null}, "standard_errors": {"electron_barrier_eV": 0.2, "hole_barrier_eV": 0.2, "interface_dipole_eV": null}, "definitions": {"electron_barrier_eV": "The substrate's conduction edge less the Fermi level.", "hole_barrier_eV": "The Fermi level less the substrate's valence edge.", "work_of_separation_J_per_m2": "The energy to part the interface into two relaxed slabs, with the film still strained.", "shortest_distance_across_A": "The shortest distance between an atom of the substrate and one of the film.", "interface_dipole_eV": "How far joining raises the film's levels against the substrate's, from where a common vacuum level puts them.", "standard_errors": "Rough allowances for tied endings, a field in a slab, charge in r²SCAN's bands or a semimetal's gap on the k-mesh. They aren't statistical, and leave out the method's own error."}, "search": ["the learned potential PET-MAD, with D3's dispersion, relaxed 32 placings of 2 pairs of endings, and has a work of separation of 1.87 J/m² for this one, against its own bare slabs", "Cu₂O ends, before relaxing and in one cell of its face, in Cu, Cu₂O₂ at 1.5 Å, Cu₂ at 3.0 Å (the cut goes through a plane of Cu₂, and leaves it partly filled, with Cu)", "Sr₂Nb₅O₉ ends, before relaxing and in one cell of its face, in SrO, NbO₂ at 2.0 Å"], "other_endings": ["with Sr₂Nb₅O₉ ending in NbO₂, Nb₂O at 2.1 Å, the search's own cells rank 0.20 J/m² behind in the same DFT, and that pair was taken no further"], "bonding": "shortest distance across 1.78 Å (O–Cu, the film's atom first); contacts within 1.17 times their covalent radii and 0.7 Å of both atoms' shortest: O–Cu 3.9 per nm² at 1.78–1.97 Å, Sr–O 5.9 per nm² at 2.48–2.53 Å, Sr–Cu 3.9 per nm² at 3.16–3.17 Å", "structure": {"cell_A": [[4.24, 0.0, 0.0], [0.0, 11.992, 0.0], [0.0, 0.0, 48.0]], "symbols": "Cu Cu Cu O O Cu Cu Cu Cu O O Cu Cu Cu Cu O O Cu Cu Cu Cu O O Cu Cu Cu Cu O O Cu Cu Cu Cu O O Cu Cu Cu Cu O O Cu Cu Cu Cu O O Cu Cu Cu Cu O O Cu Cu Cu Cu O O Cu Cu Cu Cu O O Cu Cu Cu Cu O O Cu Cu Cu Cu O O Cu Cu Cu Cu O O Cu Cu Cu Cu O O Cu Cu Cu Cu O O Cu O O Nb Nb Nb O Nb O O Sr O Nb O O O Sr O O Nb Nb Nb O Nb O O Sr O Nb O O O Sr O O Nb Nb Nb O Nb O O Sr O Nb O O O Sr", "substrate_atoms": 96, "positions_from_the_learned_potential_A": [[1.82, 3.0, 6.83], [3.36, 4.6, 7.64], [3.36, 1.41, 7.64], [0.05, 3.0, 7.48], [2.24, 0.0, 7.51], [1.14, 0.0, 8.96], [0.92, 3.0, 9.14], [3.24, 1.52, 10.5], [3.24, 4.49, 10.5], [0.05, 0.01, 10.46], [2.15, 3.0, 10.52], [1.06, 3.0, 11.98], [1.06, 0.0, 11.98], [3.18, 4.5, 13.48], [3.18, 1.5, 13.48], [0.0, 3.0, 13.48], [2.12, 0.0, 13.48], [1.06, 0.0, 14.98], [1.06, 3.0, 14.98], [3.18, 1.5, 16.48], [3.18, 4.5, 16.48], [0.0, 0.0, 16.48], [2.12, 3.0, 16.48], [1.06, 3.0, 17.98], [1.06, 0.0, 17.98], [3.18, 4.5, 19.47], [3.18, 1.5, 19.47], [0.0, 3.0, 19.47], [2.12, 0.0, 19.47], [1.06, 0.0, 20.97], [1.06, 3.0, 20.97], [3.18, 1.5, 22.47], [3.18, 4.5, 22.47], [0.0, 0.0, 22.47], [2.12, 3.0, 22.47], [1.06, 3.0, 23.97], [1.06, 0.0, 23.97], [3.32, 4.42, 25.27], [3.08, 1.45, 25.56], [0.03, 2.86, 25.49], [1.91, 0.02, 25.61], [0.78, 0.06, 27.12], [0.93, 2.9, 27.13], [3.02, 1.63, 28.21], [2.93, 4.45, 27.96], [3.89, 0.02, 28.67], [1.95, 3.08, 28.67], [0.35, 6.06, 29.39], [1.82, 9.0, 6.83], [3.36, 10.59, 7.64], [3.36, 7.41, 7.64], [0.05, 9.0, 7.48], [2.24, 6.0, 7.51], [1.14, 6.0, 8.96], [0.92, 8.99, 9.14], [3.24, 7.51, 10.5], [3.24, 10.48, 10.5], [0.05, 6.0, 10.46], [2.15, 9.0, 10.52], [1.06, 8.99, 11.98], [1.06, 6.0, 11.98], [3.18, 10.49, 13.48], [3.18, 7.49, 13.48], [0.0, 8.99, 13.48], [2.12, 6.0, 13.48], [1.06, 6.0, 14.98], [1.06, 8.99, 14.98], [3.18, 7.49, 16.48], [3.18, 10.49, 16.48], [0.0, 6.0, 16.48], [2.12, 8.99, 16.48], [1.06, 8.99, 17.98], [1.06, 6.0, 17.98], [3.18, 10.49, 19.47], [3.18, 7.49, 19.47], [0.0, 8.99, 19.47], [2.12, 6.0, 19.47], [1.06, 6.0, 20.97], [1.06, 8.99, 20.97], [3.18, 7.49, 22.47], [3.18, 10.49, 22.47], [0.0, 6.0, 22.47], [2.12, 8.99, 22.47], [1.06, 8.99, 23.97], [1.06, 6.0, 23.97], [3.06, 10.58, 25.49], [3.29, 7.59, 25.27], [0.0, 9.16, 25.47], [2.38, 6.0, 25.24], [1.13, 6.02, 26.57], [0.93, 8.98, 27.07], [2.9, 7.5, 27.94], [2.86, 10.47, 28.05], [3.94, 5.98, 27.71], [1.92, 8.86, 28.71], [0.75, 10.42, 29.2], [2.58, 2.09, 41.12], [0.46, 4.1, 41.17], [0.47, 2.1, 41.03], [2.58, 2.09, 39.09], [0.47, 4.09, 39.07], [2.59, 4.09, 38.94], [0.47, 2.09, 37.02], [2.58, 2.09, 36.88], [0.46, 4.09, 36.88], [2.57, 4.08, 35.07], [0.34, 2.08, 34.94], [0.49, 2.08, 32.99], [2.51, 2.06, 33.02], [0.55, 4.1, 33.05], [0.22, 2.2, 31.11], [2.35, 3.85, 30.97], [2.58, 10.09, 41.12], [0.46, 0.1, 41.17], [0.47, 10.09, 41.03], [2.58, 10.09, 39.09], [0.47, 0.09, 39.07], [2.59, 0.09, 38.94], [0.47, 10.09, 37.02], [2.58, 10.09, 36.88], [0.46, 0.09, 36.88], [2.65, 0.1, 35.09], [0.41, 10.1, 34.93], [0.49, 10.08, 33.0], [2.55, 10.09, 32.99], [0.43, 0.09, 32.96], [0.29, 10.0, 31.06], [2.94, 0.14, 31.0], [2.58, 6.09, 41.12], [0.46, 8.09, 41.17], [0.47, 6.1, 41.03], [2.58, 6.09, 39.09], [0.47, 8.09, 39.07], [2.59, 8.09, 38.94], [0.47, 6.09, 37.02], [2.58, 6.09, 36.88], [0.46, 8.09, 36.88], [2.56, 8.08, 35.09], [0.63, 6.11, 34.94], [0.48, 6.08, 33.01], [2.75, 6.1, 33.04], [0.53, 8.08, 33.01], [0.93, 6.1, 31.07], [2.49, 8.2, 31.09]], "relaxed_positions_A": [[1.82, 3.0, 6.83], [3.36, 4.6, 7.64], [3.36, 1.41, 7.64], [0.05, 3.0, 7.48], [2.24, 0.0, 7.51], [1.14, 0.0, 8.96], [0.92, 3.0, 9.14], [3.24, 1.52, 10.5], [3.24, 4.49, 10.5], [0.05, 0.01, 10.46], [2.15, 3.0, 10.52], [1.06, 3.0, 11.98], [1.06, 0.0, 11.98], [3.18, 4.5, 13.48], [3.18, 1.5, 13.48], [0.0, 3.0, 13.48], [2.12, 0.0, 13.48], [1.06, 0.0, 14.98], [1.06, 3.0, 14.98], [3.18, 1.5, 16.48], [3.18, 4.5, 16.48], [0.0, 0.0, 16.48], [2.12, 3.0, 16.48], [1.06, 3.0, 17.98], [1.06, 0.0, 17.98], [3.18, 4.5, 19.47], [3.18, 1.5, 19.47], [0.0, 3.0, 19.47], [2.12, 0.0, 19.47], [1.06, 0.0, 20.97], [1.06, 3.0, 20.97], [3.18, 1.5, 22.47], [3.18, 4.5, 22.47], [0.0, 0.0, 22.47], [2.12, 3.0, 22.47], [1.06, 3.0, 23.97], [1.06, 0.0, 23.97], [3.34, 4.4, 25.29], [3.09, 1.44, 25.56], [0.06, 2.84, 25.52], [1.9, 0.03, 25.61], [0.81, 0.04, 27.18], [0.97, 2.91, 27.14], [3.05, 1.63, 28.26], [2.98, 4.5, 27.97], [3.89, 0.01, 28.72], [2.01, 3.12, 28.66], [0.36, 6.06, 29.39], [1.82, 9.0, 6.83], [3.36, 10.59, 7.64], [3.36, 7.41, 7.64], [0.05, 9.0, 7.48], [2.24, 6.0, 7.51], [1.14, 6.0, 8.96], [0.92, 8.99, 9.14], [3.24, 7.51, 10.5], [3.24, 10.48, 10.5], [0.05, 6.0, 10.46], [2.15, 9.0, 10.52], [1.06, 8.99, 11.98], [1.06, 6.0, 11.98], [3.18, 10.49, 13.48], [3.18, 7.49, 13.48], [0.0, 8.99, 13.48], [2.12, 6.0, 13.48], [1.06, 6.0, 14.98], [1.06, 8.99, 14.98], [3.18, 7.49, 16.48], [3.18, 10.49, 16.48], [0.0, 6.0, 16.48], [2.12, 8.99, 16.48], [1.06, 8.99, 17.98], [1.06, 6.0, 17.98], [3.18, 10.49, 19.47], [3.18, 7.49, 19.47], [0.0, 8.99, 19.47], [2.12, 6.0, 19.47], [1.06, 6.0, 20.97], [1.06, 8.99, 20.97], [3.18, 7.49, 22.47], [3.18, 10.49, 22.47], [0.0, 6.0, 22.47], [2.12, 8.99, 22.47], [1.06, 8.99, 23.97], [1.06, 6.0, 23.97], [3.06, 10.57, 25.48], [3.3, 7.59, 25.27], [0.01, 9.15, 25.48], [2.4, 5.98, 25.21], [1.16, 6.01, 26.55], [0.92, 9.02, 27.12], [2.91, 7.52, 27.97], [2.82, 10.49, 28.0], [3.98, 6.03, 27.7], [1.89, 8.83, 28.77], [0.72, 10.4, 29.2], [2.58, 2.09, 41.15], [0.45, 4.09, 41.2], [0.47, 2.09, 41.05], [2.58, 2.09, 39.12], [0.46, 4.08, 39.09], [2.58, 4.09, 38.97], [0.46, 2.09, 37.05], [2.58, 2.09, 36.91], [0.46, 4.09, 36.91], [2.59, 4.07, 35.12], [0.38, 2.06, 34.97], [0.5, 2.08, 33.02], [2.52, 2.07, 33.04], [0.54, 4.09, 33.1], [0.25, 2.21, 31.13], [2.38, 3.85, 31.01], [2.58, 10.08, 41.15], [0.45, 0.09, 41.2], [0.47, 10.09, 41.05], [2.58, 10.08, 39.12], [0.46, 0.09, 39.09], [2.58, 0.09, 38.97], [0.46, 10.08, 37.05], [2.58, 10.08, 36.91], [0.46, 0.09, 36.91], [2.62, 0.1, 35.14], [0.41, 10.09, 34.96], [0.5, 10.08, 33.03], [2.54, 10.09, 33.02], [0.45, 0.08, 32.96], [0.27, 10.01, 31.08], [2.91, 0.13, 31.05], [2.58, 6.09, 41.15], [0.45, 8.09, 41.2], [0.47, 6.09, 41.05], [2.58, 6.08, 39.12], [0.46, 8.08, 39.09], [2.58, 8.08, 38.97], [0.46, 6.09, 37.05], [2.58, 6.08, 36.91], [0.46, 8.08, 36.91], [2.59, 8.08, 35.15], [0.58, 6.12, 34.97], [0.48, 6.07, 33.05], [2.73, 6.09, 33.05], [0.52, 8.07, 33.0], [0.87, 6.06, 31.09], [2.51, 8.18, 31.14]], "largest_force_eV_per_A": 0.05}, "notes_on_the_results": {"warnings": ["Alone, the slab of Cu₂O has states deep in its gap, as a face that isn't fully reconstructed does. Its bare levels, the dipole and the work may therefore be far from a real surface's, and so may the line-up where the crystals hardly bond.", "The Fermi level has reached r²SCAN's own conduction band, whose carriers hold it back, so the barriers are less sure. The edges are read just behind the relaxed atoms.", "The joined cell has rearranged, moving an atom of Cu in Cu₂O by 1.8 Å, and another search could end elsewhere.", "Alone, the slab of Cu₂O has rearranged, moving an atom of Cu by 2.1 Å. Its bare levels are that slab's, and the work is measured against it.", "The method joins the film to the table's slab again only where under 0.5 J/m² of work is left, so this joined cell is the search's own, and may not be the lowest. A lower one would have a higher work, and could have another line-up and dipole.", "The comparison with measurements had each search's own bare slabs and joined cell, so it doesn't test a work that is found this way."], "why_null": "Values of bare_ionisation_energy_eV, bare_electron_affinity_eV and interface_dipole_eV that aren't known to be sound are left out."}, "run_times": ["structure search with the learned potential PET-MAD and D3 (144 atoms): 376 s on 16 vCPUs (AMD EPYC).", "r²SCAN+rVV10 potentials and edges of a bulk crystal in our DFT code (6 atoms): 6 s on 16 vCPUs (AMD EPYC).", "HSE06 band edges of a bulk crystal in our DFT code (6 atoms): 9 s on 16 vCPUs (AMD EPYC).", "r²SCAN+rVV10 relaxation of a slab in our DFT code, 2 runs (96 to 144 atoms): 269 to 1,965 s each on 16 vCPUs (Intel Xeon).", "r²SCAN+rVV10 single point of a slab in our DFT code (144 atoms): 520 s on 60 vCPUs (Intel Xeon).", "r²SCAN+rVV10 single point of a slab in our DFT code (96 atoms): 282 s on 16 vCPUs (Intel Xeon).", "r²SCAN+rVV10 relaxation of a slab in our DFT code, 3 runs (48 to 144 atoms): 219 to 4,886 s each on 16 vCPUs (Intel Xeon).", "r²SCAN+rVV10 single point of a slab in our DFT code, 2 runs (48 atoms): 208 to 266 s each on 16 vCPUs (Intel Xeon).", "r²SCAN+rVV10 single point of a slab in our DFT code (144 atoms): 2,159 s on 60 vCPUs (Intel Xeon).", "r²SCAN+rVV10 single point of the table's slab in our DFT code (96 atoms): 267 s on 16 vCPUs (AMD EPYC).", "HSE06 band edges of Cu₂O, at listed points and over the zone, in our DFT code (6 atoms): 9 s on 16 vCPUs (AMD EPYC)."]}